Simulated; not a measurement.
{"step": "cyclo[CH2CH2CH2CH2CH]* → cyclo[CH2CH2CH2CHCH]* + H*", "face": "ZrSi₂(021)", "method": "r²SCAN+rVV10 single points in two plane-wave PAW programs, our DFT code and VASP 6.6.1 (at 600 eV, mostly on its GW or hard potentials, with real-space projectors and from a rough start in RPBE), on a saddle and the minima on its two sides, as rev-vdW-DF2 made them from a learned potential's path. They share the slab of 54 atoms, the k-mesh and the smearing. Both values are without spin, so that they can be compared. rev-vdW-DF2 found no moment at the saddle, though r²SCAN may have a lower, magnetic state. The minima needn't be the lowest states of the reactants and products, and a star marks what is adsorbed. This tests the programs, and says nothing of the functional's own error.", "bonded": {"before": "C to 1 Si; H to 1 Zr", "top": "C to 1 Si; C to 1 Zr; H to 1 Si and 1 Zr", "after": "C to 1 Si; C to 1 Si and 1 Zr; H to 1 Si and 2 Zr"}, "top_above_the_minimum_before_it_eV": {"our DFT code": 1.395, "VASP": 1.389, "difference": "0.006 eV, 0.4% of their mean size"}, "top_above_the_minimum_after_it_eV": {"our DFT code": 0.414, "VASP": 0.415, "difference": "0.001 eV, 0.2% of their mean size"}, "run_times": ["r²SCAN+rVV10 single point on a slab in our DFT code, with a search for lower electronic states, 3 runs (68 atoms): 58 to 153 s each on 16 vCPUs (AMD EPYC, Intel Xeon)."]}